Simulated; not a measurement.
{"title": "Ordered monolayers of R–SH (R = biphenyl-4-yl) on bare W(110)", "method": "Plane-wave PAW DFT in VASP 6.6.1, at 0 K with no vibrations. rev-vdW-DF2 relaxed the structures, and r²SCAN+rVV10, optB88-vdW and BEEF-vdW are single points on those. The three vdW-DFs use VASP's recommended PAW datasets at 500 eV, and r²SCAN+rVV10 harder ones at 600 eV. The single points have real-space projectors, a dipole correction and on a metal a finer mesh of k-points than the relaxations. Smearing is Gaussian, of 0.15 eV on a metal and otherwise 0.03, and energies are extrapolated to none. At each density, rigid molecules with extended chains were packed from random starts, the learned potential PET-MAD-S with D3 relaxed and varied the best of those, and DFT relaxed the lowest few. The free molecule is the lowest of up to four conformers, with its chain extended.", "known_errors": "This kind of calculation missed our marks against measured monolayers, each of which was compared at its measured density, or else at the one with the lowest energy per molecule. For 33 layers the change of work function was off by 0.5 to 0.6 eV (69 to 87%, by the functional), mostly too negative, which is about as poor as guessing one value. Only 8 of those were measured from a clean face, and there rev-vdW-DF2 was off by 0.4 eV (56%). The tilts of 22 were off by 23° (109%), mostly too large. The thicknesses of 13 were off by 18%, and the densities of 18 by 19%, both mostly too small. The energies are unchecked. A second, harder search of 55 random layers found a packing over 0.1 eV lower for 3 of them, by up to 0.3 eV (16%). It moved their changes of work function, which depend strongly on the packing, by about 0.14 eV (12%) on average, and by up to 1.6 eV. Finer k-points moved 16 layers' energies by at most 0.02 eV (0.3% on average). The layer is a perfect crystal with at most three molecules in its cell, on a flat face. So small a cell can space the heads unevenly, which overstates a layer's crowding. A real layer has disordered chains, domains and pinholes, and may rebuild the face, as thiolates do on Cu, Ag and Au by binding adatoms. The search started from the stated form of the head, with acidic protons free to move, so another form may be lower. No barrier to forming the layer, or to its falling apart, was calculated. The energies leave out the entropy that a gas loses on binding, and any solvent, so they don't by themselves say which density forms. ", "face": {"name": "bare W(110)", "made": "The slab was cut from the bulk crystal, with 4 atomic layers. The lowest 2 are held at the bulk's places. It keeps the lattice constants of r²SCAN+rVV10, and was relaxed again in each layer's own cell."}, "molecule": {"formula": "C₁₂H₁₀S", "smiles": "Sc1ccc(cc1)c1ccccc1", "R": "biphenyl-4-yl"}, "equation": "R–SH → RS* + ½ H₂", "notation": "* marks what is on the face, and a negative energy is downhill from the clean face and the gas. A tilt is from the face's normal, and the thickness runs from the clean face's highest atom to each molecule's highest, both other than H, and is averaged over the cell's molecules. The change of work function is that of the vacuum level over the face, against that under the slab.", "layers": [{"molecules_per_nm²": 4.72, "area_per_molecule_Å²": 21.2, "molecules_in_the_cell": 2, "k_points": "5×8", "energy_of_the_equation_per_molecule_eV": {"rev-vdW-DF2": -3.11, "r²SCAN+rVV10": -3.32, "optB88-vdW": -3.28, "BEEF-vdW": -2.55}, "energy_per_area_in_rev-vdW-DF2_eV_per_nm²": -14.6, "change_of_work_function_eV": {"rev-vdW-DF2": -1.94, "r²SCAN+rVV10": -2.06, "optB88-vdW": -1.89, "BEEF-vdW": -1.84}, "work_function_of_the_clean_slab_eV": {"rev-vdW-DF2": 5.07, "r²SCAN+rVV10": 5.01, "optB88-vdW": 5.06, "BEEF-vdW": 5.06}, "tilt_of_each_tail_degrees": [16, 13], "thickness_Å": 10.5, "each_molecule's_bonds_to_the_face_Å": ["S–W 2.42, S–W 2.47, S–W 2.51", "S–W 2.44, S–W 2.44, S–W 2.44"], "packings_relaxed_with_the_potential": 78, "DFT's_other_packings_above_it_eV_per_molecule": [0.27]}, {"molecules_per_nm²": 4.04, "area_per_molecule_Å²": 24.7, "molecules_in_the_cell": 2, "k_points": "4×9", "energy_of_the_equation_per_molecule_eV": {"rev-vdW-DF2": -3.07, "r²SCAN+rVV10": -3.29, "optB88-vdW": -3.23, "BEEF-vdW": -2.52}, "energy_per_area_in_rev-vdW-DF2_eV_per_nm²": -12.4, "change_of_work_function_eV": {"rev-vdW-DF2": -1.66, "r²SCAN+rVV10": -1.79, "optB88-vdW": -1.62, "BEEF-vdW": -1.55}, "work_function_of_the_clean_slab_eV": {"rev-vdW-DF2": 5.07, "r²SCAN+rVV10": 5.02, "optB88-vdW": 5.07, "BEEF-vdW": 5.07}, "tilt_of_each_tail_degrees": [35, 25], "thickness_Å": 9.4, "each_molecule's_bonds_to_the_face_Å": ["S–W 2.44, S–W 2.50, S–W 2.52", "S–W 2.45, S–W 2.47, S–W 2.52, S–W 3.26"], "packings_relaxed_with_the_potential": 75, "DFT's_other_packings_above_it_eV_per_molecule": [0.01, 0.01]}, {"molecules_per_nm²": 3.54, "area_per_molecule_Å²": 28.3, "molecules_in_the_cell": 1, "k_points": "8×8", "energy_of_the_equation_per_molecule_eV": {"rev-vdW-DF2": -3.18, "r²SCAN+rVV10": -3.38, "optB88-vdW": -3.34, "BEEF-vdW": -2.6}, "energy_per_area_in_rev-vdW-DF2_eV_per_nm²": -11.3, "change_of_work_function_eV": {"rev-vdW-DF2": -1.48, "r²SCAN+rVV10": -1.6, "optB88-vdW": -1.45, "BEEF-vdW": -1.38}, "work_function_of_the_clean_slab_eV": {"rev-vdW-DF2": 5.06, "r²SCAN+rVV10": 5.01, "optB88-vdW": 5.05, "BEEF-vdW": 5.05}, "tilt_of_each_tail_degrees": [42], "thickness_Å": 8.3, "each_molecule's_bonds_to_the_face_Å": ["S–W 2.46, S–W 2.46, S–W 2.58"], "packings_relaxed_with_the_potential": 63, "DFT's_other_packings_above_it_eV_per_molecule": [0.0, 0.13]}], "between_the_densities": {"molecules_per_nm²_with_the_lowest_energy_per_molecule": {"rev-vdW-DF2": 3.54, "r²SCAN+rVV10": 3.54, "optB88-vdW": 3.54, "BEEF-vdW": 3.54}, "one_density_is_within_0.05_eV_of_the_lowest_in_every_method": true, "energy_of_each_added_molecule_eV": {"from 3.54 to 4.04 per nm²": {"rev-vdW-DF2": -2.3, "r²SCAN+rVV10": -2.7, "optB88-vdW": -2.4, "BEEF-vdW": -1.9}, "from 4.04 to 4.72 per nm²": {"rev-vdW-DF2": -3.3, "r²SCAN+rVV10": -3.5, "optB88-vdW": -3.6, "BEEF-vdW": -2.7}}, "note": "An added molecule's energy is a small difference between two layers, which magnifies their errors several times."}, "structure_of_one_layer": {"molecules_per_nm²": 4.72, "cell_Å": [[0.0, 7.744, 0.0], [-5.476, 0.0, 0.0], [0.0, 0.0, 36.0]], "atoms_Å": ["W -1.83 1.29 1.00 held", "W -0.91 2.58 3.24 held", "W -0.01 3.87 5.49", "W -4.53 5.15 7.67", "W -2.74 3.87 1.00 held", "W -1.83 5.16 3.24 held", "W -0.90 6.45 5.50", "W 0.01 -0.04 7.70", "W -3.65 6.45 1.00 held", "W -2.74 0.00 3.24 held", "W -1.83 1.28 5.48", "W -0.93 2.61 7.69", "W -4.56 1.29 1.00 held", "W -3.65 2.58 3.24 held", "W -2.74 3.86 5.48", "W -1.86 5.18 7.70", "W 0.00 3.87 1.00 held", "W -4.56 5.16 3.24 held", "W -3.64 6.47 5.47", "W -2.80 0.03 7.70", "W -0.91 6.45 1.00 held", "W 0.00 0.00 3.24 held", "W -4.56 1.30 5.49", "W -3.59 2.55 7.73", "S -1.45 -0.87 9.51", "C -1.78 -0.41 11.22", "C -0.83 -0.79 12.17", "C -1.00 -0.45 13.51", "C -2.13 0.29 13.94", "C -3.07 0.65 12.95", "C -2.91 0.31 11.61", "C -2.29 0.66 15.37", "C -3.40 1.41 15.81", "C -3.55 1.78 17.15", "C -2.59 1.40 18.09", "C -1.48 0.65 17.67", "C -1.34 0.29 16.33", "H 0.06 -1.35 11.87", "H -0.23 -0.75 14.22", "H -3.97 1.23 13.22", "H -3.65 0.61 10.86", "H -4.18 1.72 15.10", "H -4.42 2.36 17.45", "H -2.70 1.69 19.14", "H -0.72 0.35 18.39", "H -0.46 -0.30 16.06", "S 0.48 3.55 9.45", "C 0.60 3.63 11.23", "C -0.46 3.15 12.01", "C -0.47 3.41 13.38", "C 0.56 4.15 14.00", "C 1.64 4.57 13.19", "C 1.66 4.32 11.82", "C 0.48 4.52 15.44", "C 1.48 5.30 16.05", "C 1.40 5.66 17.39", "C 0.32 5.25 18.18", "C -0.68 4.48 17.59", "C -0.61 4.12 16.24", "H -1.28 2.59 11.55", "H -1.31 3.04 13.96", "H 2.47 5.13 13.61", "H 2.48 4.69 11.20", "H 2.34 5.65 15.48", "H 2.20 6.28 17.82", "H 0.27 5.53 19.23", "H -1.54 4.15 18.18", "H -1.42 3.51 15.84"]}, "run_times": ["rev-vdW-DF2 relaxation of a molecule in VASP, with the learned potential PET-MAD-S choosing the steps (23 atoms): 359 s on 32 vCPUs (AMD EPYC).", "single points of a molecule in VASP, in rev-vdW-DF2, optB88-vdW, BEEF-vdW (23 atoms): 350 s on 32 vCPUs (AMD EPYC).", "single points of a molecule in VASP, in r²SCAN+rVV10 (23 atoms): 216 s on 32 vCPUs (Intel Xeon).", "rev-vdW-DF2 relaxation of a molecule in VASP, with the learned potential PET-MAD-S choosing the steps (2 atoms): 160 s on 8 vCPUs (AMD EPYC).", "single points of a molecule in VASP, in rev-vdW-DF2, optB88-vdW, BEEF-vdW (2 atoms): 206 s on 8 vCPUs (AMD EPYC).", "single points of a molecule in VASP, in r²SCAN+rVV10 (2 atoms): 183 s on 8 vCPUs (AMD EPYC).", "search over packings with the learned potential PET-MAD-S and D3, 2 runs (68 to 72 atoms): 367 to 446 s each on 32 vCPUs (AMD EPYC).", "rev-vdW-DF2 relaxation in VASP, with the learned potential PET-MAD-S choosing the steps, 6 runs (68 to 72 atoms): 1,250 to 9,003 s each on 32 vCPUs (AMD EPYC, Intel Xeon).", "rev-vdW-DF2 relaxation in VASP, with the learned potential PET-MAD-S choosing the steps, 12 runs (16 to 38 atoms): 989 to 3,981 s each on 16 vCPUs (AMD EPYC, Intel Xeon).", "single points in VASP, in rev-vdW-DF2, optB88-vdW, BEEF-vdW, 3 runs (68 to 72 atoms): 2,648 to 3,272 s each on 32 vCPUs (AMD EPYC).", "single points in VASP, in r²SCAN+rVV10, 6 runs (16 to 72 atoms): 2,606 to 13,261 s each on 32 vCPUs (AMD EPYC).", "single points in VASP, in rev-vdW-DF2, with spin, 2 runs (68 to 72 atoms): 813 to 876 s each on 32 vCPUs (AMD EPYC).", "single points in VASP, in rev-vdW-DF2, optB88-vdW, BEEF-vdW, 7 runs (16 to 38 atoms): 1,374 to 4,299 s each on 16 vCPUs (AMD EPYC, Intel Xeon).", "search over packings with the learned potential PET-MAD-S and D3 (38 atoms): 238 s on 16 vCPUs (AMD EPYC).", "single points in VASP, in rev-vdW-DF2, with spin (38 atoms): 655 s on 16 vCPUs (Intel Xeon)."]}